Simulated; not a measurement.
{"series": "Ti clusters on β-Si₃N₄(10-10) with 4.5 NH₂ and 4.5 NH per nm²", "what_changes": "the number of atoms", "about": "These values are gathered from the members' own records, and the series may have further members that aren't given here. A pair of members is compared in the methods that have both. The methods disagree on it if two put it in opposite orders, each by more than any stated margin, and it's otherwise too close to tell if one is within that margin. Signs are counted likewise. A percentage is null where the mean size is within the margin. Agreement between methods doesn't show that they're right.", "quantities": [{"quantity": "heaped less flat, for the whole cluster (positive if flat is lower), in eV", "methods_and_checks": ["Slab DFT in our DFT code, on the lowest flat and heaped clusters that a search with learned potentials and DFT found. Each semilocal method relaxed those, and any hybrid's or VASP's values are single points. A positive binding is a gain. One that breaks or much stretches a bond of the slab counts as reacted, and is used only where no other was found, or where most clusters react. A cluster is heaped if an atom sits on top of others, or stands over 1.2 Å above one and clearly further from the slab, so an upright one counts. Any other is called flat, and can be tilted, puckered or even three-dimensional. Either may be a saddle. This method missed our own marks against measurements. In r²SCAN+rVV10, dimers' binding on metals had a median error of 47% (0.09 eV; always guessing the measured median gives 34%), too strong in 6 of 14, with the right sign in 10 of 11 changes over 0.1 eV. Lone atoms' binding, nearly all on metals, had a median error of 26% (0.53 eV; always guessing the measured median gives 15%), too strong in 21 of 26, with the right sign in 48 of 62 changes over 0.1 eV. Whether the flat cluster of six is the lower gave the observed wetting in 50 of 59 pairs, and wrongly said 'wets' in 9 and 'does not wet' in 0, while guessing that metals alone are wetted gets 50. No nitride, silica or passivated face was among these. The search can miss a form's lowest cluster, and the slab, its mesh or a sheet's cell can be too small. A search of twice the effort from another seed, on 25 random pairs whose surface mostly stays intact, ended over 0.1 eV lower for 8 of 129 structures and as much higher for 1 (by at most 1.2 eV, or 11% of that one's binding against free atoms). It found 6 forms that the first hadn't, and missed 3. With a denser mesh (and a metal one layer thicker) or a wider sheet, the binding per atom of 12 clusters of four against free atoms moved by at most 0.09 eV (2%). Heaped less flat moved by at most 0.11 eV (10% of its mean size), but for one case whose new search missed the lowest heap, by 2.0 eV."], "members": [{"member": "2 atoms", "note": "Its flat form's atoms differ in height by 1.3 Å, so that form isn't a level layer. A reacted structure lies 2.3 eV lower in r²SCAN+rVV10. Its own record lists doubts.", "r²SCAN+rVV10": 0.14, "PBEsol": 1.55, "rev-vdW-DF2": 0.66, "HSE06+D3(BJ)": -0.23}, {"member": "3 atoms", "note": "Its flat form's atoms differ in height by 1.5 Å, so that form isn't a level layer. A reacted structure lies 1.9 eV lower in r²SCAN+rVV10. Its own record lists doubts.", "r²SCAN+rVV10": 0.61, "rev-vdW-DF2": 0.89}, {"member": "4 atoms", "note": "Its flat form's atoms differ in height by 1.6 Å, so that form isn't a level layer. A reacted structure lies 4.1 eV lower in r²SCAN+rVV10. Its own record lists doubts.", "r²SCAN+rVV10": -0.43, "PBEsol": 0.06, "rev-vdW-DF2": -0.09, "HSE06+D3(BJ)": -0.2}], "agreement": {"margin": 0.05, "all methods": {"on_each_member's_sign": {"agree": 1, "disagree": 2}, "on_each_pair's_order": {"agree": 2, "disagree": 0, "too_close_to_tell": 1}}, "rev-vdW-DF2 against r²SCAN+rVV10": {"on_each_member's_sign": {"agree": 3, "disagree": 0}, "on_each_pair's_order": {"agree": 3, "disagree": 0}, "mean_difference": 0.38, "mean_absolute_difference_as_percent_of_the_mean_size": 96.6, "mean_absolute_difference_in_changes_between_members_as_percent_of_their_mean_size": 23.1}, "PBEsol against r²SCAN+rVV10": {"on_each_member's_sign": {"agree": 1, "disagree": 1}, "on_each_pair's_order": {"agree": 1, "disagree": 0}, "mean_difference": 0.95, "mean_absolute_difference_as_percent_of_the_mean_size": 333.3, "mean_absolute_difference_in_changes_between_members_as_percent_of_their_mean_size": 161.4}, "HSE06+D3(BJ) against r²SCAN+rVV10": {"on_each_member's_sign": {"agree": 1, "disagree": 1}, "on_each_pair's_order": {"agree": 0, "disagree": 0, "too_close_to_tell": 1}, "mean_difference": -0.07, "mean_absolute_difference_as_percent_of_the_mean_size": 105.3, "mean_absolute_difference_in_changes_between_members_as_percent_of_their_mean_size": 105.3}}}, {"quantity": "binding of the last atom, against a lone adatom, in eV", "methods_and_checks": ["Slab DFT in our DFT code, on the lowest flat and heaped clusters that a search with learned potentials and DFT found. Each semilocal method relaxed those, and any hybrid's or VASP's values are single points. A positive binding is a gain. One that breaks or much stretches a bond of the slab counts as reacted, and is used only where no other was found, or where most clusters react. A cluster is heaped if an atom sits on top of others, or stands over 1.2 Å above one and clearly further from the slab, so an upright one counts. Any other is called flat, and can be tilted, puckered or even three-dimensional. Either may be a saddle. This method missed our own marks against measurements. In r²SCAN+rVV10, dimers' binding on metals had a median error of 47% (0.09 eV; always guessing the measured median gives 34%), too strong in 6 of 14, with the right sign in 10 of 11 changes over 0.1 eV. Lone atoms' binding, nearly all on metals, had a median error of 26% (0.53 eV; always guessing the measured median gives 15%), too strong in 21 of 26, with the right sign in 48 of 62 changes over 0.1 eV. Whether the flat cluster of six is the lower gave the observed wetting in 50 of 59 pairs, and wrongly said 'wets' in 9 and 'does not wet' in 0, while guessing that metals alone are wetted gets 50. No nitride, silica or passivated face was among these. The search can miss a form's lowest cluster, and the slab, its mesh or a sheet's cell can be too small. A search of twice the effort from another seed, on 25 random pairs whose surface mostly stays intact, ended over 0.1 eV lower for 8 of 129 structures and as much higher for 1 (by at most 1.2 eV, or 11% of that one's binding against free atoms). It found 6 forms that the first hadn't, and missed 3. With a denser mesh (and a metal one layer thicker) or a wider sheet, the binding per atom of 12 clusters of four against free atoms moved by at most 0.09 eV (2%). Heaped less flat moved by at most 0.11 eV (10% of its mean size), but for one case whose new search missed the lowest heap, by 2.0 eV."], "members": [{"member": "2 atoms", "note": "Its flat form's atoms differ in height by 1.3 Å, so that form isn't a level layer. A reacted structure lies 2.3 eV lower in r²SCAN+rVV10. Its own record lists doubts.", "r²SCAN+rVV10": 0.93, "PBEsol": 2.59, "rev-vdW-DF2": 1.73, "HSE06+D3(BJ)": 0.87}, {"member": "3 atoms", "note": "Its flat form's atoms differ in height by 1.5 Å, so that form isn't a level layer. A reacted structure lies 1.9 eV lower in r²SCAN+rVV10. Its own record lists doubts.", "r²SCAN+rVV10": 2.47, "PBEsol": 2.43, "rev-vdW-DF2": 2.78}, {"member": "4 atoms", "note": "Its flat form's atoms differ in height by 1.6 Å, so that form isn't a level layer. A reacted structure lies 4.1 eV lower in r²SCAN+rVV10. Its own record lists doubts.", "r²SCAN+rVV10": 1.95, "PBEsol": 2.53, "rev-vdW-DF2": 2.32}, {"member": "5 atoms", "note": "Its flat form's atoms differ in height by 1.4 Å, so that form isn't a level layer. A reacted structure lies 4.4 eV lower in r²SCAN+rVV10. Its own record lists doubts.", "r²SCAN+rVV10": 1.65, "PBEsol": 2.51, "rev-vdW-DF2": 2.34}, {"member": "6 atoms", "note": "A reacted structure lies 3.7 eV lower in r²SCAN+rVV10. Its own record lists doubts.", "r²SCAN+rVV10": 2.07, "PBEsol": 2.31, "rev-vdW-DF2": 2.19}], "agreement": {"margin": 0.05, "all methods": {"on_each_member's_sign": {"agree": 5, "disagree": 0}, "on_each_pair's_order": {"agree": 1, "disagree": 8, "too_close_to_tell": 1}}, "PBEsol against r²SCAN+rVV10": {"on_each_member's_sign": {"agree": 5, "disagree": 0}, "on_each_pair's_order": {"agree": 1, "disagree": 8, "too_close_to_tell": 1}, "mean_difference": 0.66, "mean_absolute_difference_as_percent_of_the_mean_size": 37.3, "mean_absolute_difference_in_changes_between_members_as_percent_of_their_mean_size": 114.9}, "rev-vdW-DF2 against r²SCAN+rVV10": {"on_each_member's_sign": {"agree": 5, "disagree": 0}, "on_each_pair's_order": {"agree": 7, "disagree": 2, "too_close_to_tell": 1}, "mean_difference": 0.458, "mean_absolute_difference_as_percent_of_the_mean_size": 25.2, "mean_absolute_difference_in_changes_between_members_as_percent_of_their_mean_size": 49.7}}}, {"quantity": "energy per atom over the bulk metal, in eV", "methods_and_checks": ["Slab DFT in our DFT code, on the lowest flat and heaped clusters that a search with learned potentials and DFT found. Each semilocal method relaxed those, and any hybrid's or VASP's values are single points. A positive binding is a gain. One that breaks or much stretches a bond of the slab counts as reacted, and is used only where no other was found, or where most clusters react. A cluster is heaped if an atom sits on top of others, or stands over 1.2 Å above one and clearly further from the slab, so an upright one counts. Any other is called flat, and can be tilted, puckered or even three-dimensional. Either may be a saddle. This method missed our own marks against measurements. In r²SCAN+rVV10, dimers' binding on metals had a median error of 47% (0.09 eV; always guessing the measured median gives 34%), too strong in 6 of 14, with the right sign in 10 of 11 changes over 0.1 eV. Lone atoms' binding, nearly all on metals, had a median error of 26% (0.53 eV; always guessing the measured median gives 15%), too strong in 21 of 26, with the right sign in 48 of 62 changes over 0.1 eV. Whether the flat cluster of six is the lower gave the observed wetting in 50 of 59 pairs, and wrongly said 'wets' in 9 and 'does not wet' in 0, while guessing that metals alone are wetted gets 50. No nitride, silica or passivated face was among these. The search can miss a form's lowest cluster, and the slab, its mesh or a sheet's cell can be too small. A search of twice the effort from another seed, on 25 random pairs whose surface mostly stays intact, ended over 0.1 eV lower for 8 of 129 structures and as much higher for 1 (by at most 1.2 eV, or 11% of that one's binding against free atoms). It found 6 forms that the first hadn't, and missed 3. With a denser mesh (and a metal one layer thicker) or a wider sheet, the binding per atom of 12 clusters of four against free atoms moved by at most 0.09 eV (2%). Heaped less flat moved by at most 0.11 eV (10% of its mean size), but for one case whose new search missed the lowest heap, by 2.0 eV."], "members": [{"member": "2 atoms", "note": "Its flat form's atoms differ in height by 1.3 Å, so that form isn't a level layer. A reacted structure lies 2.3 eV lower in r²SCAN+rVV10. Its own record lists doubts.", "r²SCAN+rVV10": 2.94, "PBEsol": 2.7, "rev-vdW-DF2": 2.87}, {"member": "3 atoms", "note": "Its flat form's atoms differ in height by 1.5 Å, so that form isn't a level layer. A reacted structure lies 1.9 eV lower in r²SCAN+rVV10. Its own record lists doubts.", "r²SCAN+rVV10": 2.27, "PBEsol": 2.32, "rev-vdW-DF2": 2.23}, {"member": "4 atoms", "note": "Its flat form's atoms differ in height by 1.6 Å, so that form isn't a level layer. A reacted structure lies 4.1 eV lower in r²SCAN+rVV10. Its own record lists doubts.", "r²SCAN+rVV10": 2.06, "PBEsol": 2.11, "rev-vdW-DF2": 2.02}, {"member": "5 atoms", "note": "Its flat form's atoms differ in height by 1.4 Å, so that form isn't a level layer. A reacted structure lies 4.4 eV lower in r²SCAN+rVV10. Its own record lists doubts.", "r²SCAN+rVV10": 2.0, "PBEsol": 1.98, "rev-vdW-DF2": 1.9}, {"member": "6 atoms", "note": "A reacted structure lies 3.7 eV lower in r²SCAN+rVV10. Its own record lists doubts.", "r²SCAN+rVV10": 1.89, "PBEsol": 1.93, "rev-vdW-DF2": 1.84}], "agreement": {"margin": 0.04, "all methods": {"on_each_member's_sign": {"agree": 5, "disagree": 0}, "on_each_pair's_order": {"agree": 10, "disagree": 0}}, "PBEsol against r²SCAN+rVV10": {"on_each_member's_sign": {"agree": 5, "disagree": 0}, "on_each_pair's_order": {"agree": 10, "disagree": 0}, "mean_difference": -0.024, "mean_absolute_difference_as_percent_of_the_mean_size": 3.6, "mean_absolute_difference_in_changes_between_members_as_percent_of_their_mean_size": 27.4}, "rev-vdW-DF2 against r²SCAN+rVV10": {"on_each_member's_sign": {"agree": 5, "disagree": 0}, "on_each_pair's_order": {"agree": 10, "disagree": 0}, "mean_difference": -0.06, "mean_absolute_difference_as_percent_of_the_mean_size": 2.7, "mean_absolute_difference_in_changes_between_members_as_percent_of_their_mean_size": 6.3}}}]}